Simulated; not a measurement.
{"material": "Fddd TiGe₂(010) on Fddd RuAl₂(111)", "family": "metals on semiconductors and insulators", "design": {"substrate": "RuAl2", "film": "TiGe2", "fit": 1}, "method": "One abrupt interface between two stoichiometric slabs in vacuum, at 0 K, with the film strained to the substrate. Indices are on the axes of each space group's standard setting. Each crystal was relaxed beforehand in r²SCAN+rVV10 in VASP. The learned potential PET-MAD ranked its faces and endings, and with D3 chose the arrangement, and but for magnetic metals and some other magnets set the film's thinning and inner displacements and each slab's far face, which DFT holds as they are. r²SCAN+rVV10 in our DFT code (PAW, 480 eV, dipole correction) relaxed up to 6 Å on each side of the interface, and the same atoms of each slab alone, for up to three pairs of endings. The values are those of the pair with the highest work of separation less the cost of its two cuts, which is the potential's less what the bare slabs gain in DFT. Band edges are those of the unstrained bulk crystals in HSE06, plus any spin–orbit shift from r²SCAN in VASP, lined up by the atoms' potentials in each slab's middle, and followed to the interface along any field there.", "check_against_measurements": {"summary": "The barriers were compared with published measurements on 249 pairs, whatever face was measured and with a pair's two barriers related by its measured gap, and were 0.45 eV off for electrons and 0.53 for holes (root mean square), with the largest misses on wide gaps. Their differences between two substrates under one metal beat predicting none, though for electrons only narrowly without the gaps of over 5 eV, but those between two metals on one substrate didn't: they were 0.44 eV off against 0.38, though 70% of those measured at 0.2 eV or more had the right sign. The works were compared with those of 62 pairs, mostly from liquid drops on ceramics or glass and then raised by 28% (the median by which the solid metals' calculated surface energies exceed their liquids' measured surface tensions), and were 0.76 J/m² too high on average, most of all on nitrides, SiC and diamond, and their differences were worse than predicting none (1.04 against 0.54 J/m²). The dipole is unchecked. Where two metals' barriers were calculated to differ by 0.65 eV or more, the measured difference was typically a third of that, so a ranking of metals is the calculation's, and may not hold in real contacts. The 25 electron barriers that were calculated at 0.6 eV or less, with 1.5 eV or more for holes, were 0.5 eV too low on average. About a fifth of the library was added after this comparison: most of its magnets, ordered alloys and semimetals, every crystal of over 24 atoms, and those with Pr, Nd or a noble gas. Eleven electron barriers with those metals, seven of them Cr's, were then 0.77 eV off, or 0.43 without Cr on BN, which was 2.2 eV too low. Three more were stopped unfinished.", "properties": {"electron barrier": {"bar": "missed, with an error in a change of substrate of 0.63 eV, against a bar of 0.40 and 1.31 for predicting no change", "least_change_taken_as_resolved": "0.65 eV"}, "hole barrier": {"bar": "missed, with an error in a change of substrate of 0.80 eV, against a bar of 0.40 and 1.71 for predicting no change", "least_change_taken_as_resolved": "0.8 eV"}}, "failed": {"a barrier's change between two metals on one substrate": "an error of 0.44 eV, against a bar of 0.40 and 0.38 for predicting no change", "work of separation": "an error in a change of 1.04 J/m², against a bar of 0.45 and 0.54 for predicting no change"}}, "known_limit": "Against measurements of liquid metals on crystals with a gap, this method's works of separation did worse than predicting no change. They are those of ideal, clean faces, and can be many times the measured ones, above all on diamond, SiC and nitrides.", "warnings": ["Nothing tests how far the two crystals would react in time, or whether this interface could be grown. Other faces, endings or oxygen contents can give very different values."], "caution": "Some of these results are doubtful; see the notes after them.", "substrate": {"formula": "RuAl2", "space_group": "Fddd", "lattice_lengths_A": [4.699, 7.963, 8.772], "face": "(111)", "cells_in_the_ending": 1, "outer_planes_before_relaxing": "Al, RuAl at 1.1 Å, RuAl at 2.3 Å", "on_the_relaxed_bare_face": "each element's outermost atom lies at a depth of 0.0 Å for Al and 1.1 Å for Ru", "hse06_gap_eV": 0.59, "r2scan_rvv10_gap_without_spin_orbit_coupling_eV": 0.18, "spin_orbit_coupling_included": true, "bare_ionisation_energy_eV": 4.05, "bare_electron_affinity_eV": 3.46}, "film": {"formula": "TiGe2", "space_group": "Fddd", "lattice_lengths_A": [5.016, 8.589, 8.74], "face": "(010)", "cells_in_the_ending": 1, "outer_planes_before_relaxing": "Ge, Ti at 0.7 Å, Ge at 1.4 Å, Ge at 2.1 Å", "on_the_relaxed_bare_face": "each element's outermost atom lies at a depth of 0.0 Å for Ge and 0.8 Å for Ti", "note": "The lattice lengths are the unstrained crystal's, and the bare levels the strained film's.", "bare_work_function_eV": 4.81}, "fit": "3 cells of TiGe₂(010) on 3 of RuAl₂(111), with [100] along [10-1], in 67.0 Å² and 162 atoms; the film is strained by +4.7% and −2.6% in the plane and −0.5% along its normal", "values": {"electron_barrier_eV": 0.81, "hole_barrier_eV": -0.21, "work_of_separation_J_per_m2": 2.35, "shortest_distance_across_A": 2.46, "interface_dipole_eV": 0.54}, "standard_errors": {"electron_barrier_eV": 0.21, "hole_barrier_eV": 0.21, "interface_dipole_eV": 0.21}, "definitions": {"electron_barrier_eV": "The substrate's conduction edge less the Fermi level.", "hole_barrier_eV": "The Fermi level less the substrate's valence edge.", "work_of_separation_J_per_m2": "The energy to part the interface into two relaxed slabs, with the film still strained.", "shortest_distance_across_A": "The shortest distance between an atom of the substrate and one of the film.", "interface_dipole_eV": "How far joining raises the film's levels against the substrate's, from where a common vacuum level puts them.", "standard_errors": "Rough allowances for tied endings, a field in a slab, charge in r²SCAN's bands or a semimetal's gap on the k-mesh. They aren't statistical, and leave out the method's own error."}, "search": ["the learned potential PET-MAD, with D3's dispersion, relaxed 32 placings, and has a work of separation of 2.57 J/m² for this one", "RuAl₂ ends, before relaxing and in one cell of its face, in Al, RuAl at 1.1 Å, RuAl at 2.3 Å", "TiGe₂ ends, before relaxing and in one cell of its face, in Ge, Ti at 0.7 Å, Ge at 1.4 Å, Ge at 2.1 Å"], "other_endings": [], "bonding": "shortest distance across 2.46 Å (Ge–Ru, the film's atom first); contacts within 1.17 times their covalent radii and 0.7 Å of both atoms' shortest: Ge–Ru 7.5 per nm² at 2.46–2.75 Å, Ge–Al 16.4 per nm² at 2.48–2.82 Å, Ti–Al 7.5 per nm² at 2.67–3.17 Å, Ti–Ru 1.5 per nm² at 2.83 Å", "structure": {"cell_A": [[1.194, 4.83, 0.0], [-12.675, 4.83, 0.0], [0.0, 0.0, 48.0]], "symbols": "Al Al Ru Ru Al Al Al Al Ru Ru Al Al Al Al Ru Ru Al Al Al Al Ru Ru Al Al Al Al Ru Ru Al Al Al Al Ru Ru Al Al Al Al Ru Ru Al Al Al Al Ru Ru Al Al Al Al Ru Ru Al Al Al Al Ru Ru Al Al Al Al Ru Ru Al Al Al Al Ru Ru Al Al Al Al Ru Ru Al Al Al Al Ru Ru Al Al Al Al Ru Ru Al Al Al Al Ru Ru Al Al Al Al Ru Ru Al Al Al Al Ru Ru Al Al Ge Ti Ge Ge Ti Ge Ge Ti Ge Ge Ti Ge Ge Ti Ge Ge Ti Ge Ge Ti Ge Ge Ti Ge Ge Ti Ge Ge Ti Ge Ge Ti Ge Ge Ti Ge Ge Ti Ge Ge Ti Ge Ge Ti Ge Ge Ti Ge Ge Ti Ge Ge Ti Ge", "substrate_atoms": 108, "positions_from_the_learned_potential_A": [[-6.56, 2.94, 6.86], [-4.06, 5.03, 7.48], [-4.29, 2.54, 7.91], [-6.57, 4.47, 8.88], [-5.39, 6.69, 9.13], [-4.29, 3.95, 9.98], [-7.68, 6.21, 10.35], [-6.57, 3.36, 11.25], [-5.43, 5.64, 11.59], [-4.31, 2.8, 12.48], [-7.8, 5.08, 12.77], [-5.49, 7.07, 13.69], [-5.45, 4.5, 14.03], [-4.34, 1.66, 14.95], [-7.82, 3.94, 15.24], [-5.51, 5.93, 16.16], [-5.56, 3.38, 16.45], [-7.87, 5.38, 17.37], [-6.65, 7.64, 17.7], [-5.53, 4.8, 18.62], [-5.59, 2.25, 18.91], [-7.9, 4.24, 19.83], [-6.76, 6.52, 20.12], [-5.64, 3.68, 21.04], [-4.41, 5.94, 21.38], [-7.92, 3.1, 22.3], [-6.78, 5.38, 22.59], [-5.66, 2.53, 23.5], [-4.52, 4.83, 23.84], [-6.87, 6.74, 24.71], [-6.8, 4.14, 25.1], [-4.55, 6.3, 26.03], [-4.47, 3.67, 26.26], [-6.8, 5.57, 27.14], [-7.25, 3.08, 27.72], [-4.64, 5.09, 28.33], [-1.94, 2.94, 6.86], [0.57, 5.03, 7.48], [0.34, 2.54, 7.91], [-1.95, 4.47, 8.88], [-1.96, 1.86, 9.13], [0.33, 3.95, 9.98], [-3.06, 6.21, 10.35], [-1.95, 3.36, 11.25], [-2.0, 0.81, 11.59], [0.31, 2.8, 12.48], [-3.18, 5.08, 12.77], [-2.06, 2.24, 13.69], [-0.83, 4.5, 14.03], [0.29, 1.66, 14.95], [-3.2, 3.94, 15.24], [-2.08, 1.1, 16.16], [-0.94, 3.38, 16.45], [-3.25, 5.38, 17.37], [-3.22, 2.81, 17.7], [-0.91, 4.8, 18.62], [-0.96, 2.25, 18.91], [-3.27, 4.24, 19.83], [-3.33, 1.69, 20.12], [-1.02, 3.68, 21.04], [-0.99, 1.11, 21.38], [-3.3, 3.1, 22.3], [-2.16, 5.38, 22.59], [-1.05, 2.56, 23.5], [0.07, 4.85, 23.81], [-3.44, 1.96, 24.7], [-2.19, 4.2, 25.15], [-1.15, 1.51, 25.98], [0.1, 3.72, 26.21], [-2.18, 5.77, 27.27], [-2.24, 3.28, 27.87], [0.21, 5.11, 28.32], [-9.99, 7.77, 6.86], [-8.68, 5.03, 7.48], [-7.71, 7.37, 7.91], [-11.19, 4.47, 8.88], [-10.01, 6.69, 9.13], [-8.91, 3.95, 9.98], [-12.31, 6.21, 10.35], [-10.0, 8.19, 11.25], [-10.05, 5.64, 11.59], [-7.74, 7.63, 12.48], [-12.42, 5.08, 12.77], [-10.11, 7.07, 13.69], [-10.08, 4.5, 14.03], [-7.77, 6.49, 14.95], [-11.25, 8.77, 15.24], [-10.13, 5.93, 16.16], [-8.99, 8.21, 16.45], [-12.5, 5.38, 17.37], [-11.27, 7.64, 17.7], [-10.15, 4.8, 18.62], [-9.01, 7.08, 18.91], [-11.33, 9.07, 19.83], [-11.38, 6.52, 20.12], [-9.07, 8.51, 21.04], [-9.04, 5.94, 21.38], [-11.35, 7.93, 22.3], [-11.4, 5.38, 22.59], [-9.09, 7.36, 23.47], [-9.12, 4.83, 23.82], [-11.45, 6.8, 24.69], [-10.24, 9.06, 24.95], [-9.09, 6.17, 26.07], [-9.19, 3.66, 26.19], [-11.48, 5.71, 27.01], [-10.32, 7.99, 27.35], [-9.84, 4.59, 28.54], [-10.36, 7.21, 41.14], [0.39, 3.99, 40.35], [-10.98, 4.81, 39.98], [-0.23, 1.58, 39.25], [-10.39, 7.22, 38.4], [0.37, 4.0, 37.63], [-10.99, 4.8, 37.13], [-0.23, 1.58, 36.27], [-10.39, 7.22, 35.61], [0.37, 4.0, 34.88], [-11.0, 4.8, 34.19], [-0.23, 1.58, 33.43], [-10.38, 7.21, 32.82], [0.34, 3.93, 31.84], [-11.0, 4.71, 31.11], [-0.32, 1.48, 30.78], [-10.24, 7.04, 30.07], [0.28, 2.57, 28.59], [-1.52, 5.6, 41.14], [-4.63, 2.38, 40.35], [-2.13, 3.2, 39.98], [-4.05, 4.8, 39.25], [-1.54, 5.61, 38.4], [-4.65, 2.39, 37.63], [-2.14, 3.19, 37.13], [-4.05, 4.8, 36.27], [-1.54, 5.61, 35.61], [-4.65, 2.39, 34.88], [-2.13, 3.19, 34.21], [-4.03, 4.81, 33.5], [-1.53, 5.59, 32.8], [-4.62, 2.43, 31.98], [-2.17, 3.24, 30.84], [-4.1, 4.87, 30.85], [-1.78, 5.71, 29.99], [-4.78, 2.56, 28.75], [-6.54, 3.99, 41.14], [-8.46, 5.6, 40.35], [-5.96, 6.42, 39.98], [-7.88, 8.02, 39.25], [-6.56, 4.0, 38.4], [-8.47, 5.61, 37.63], [-5.96, 6.41, 37.13], [-7.88, 8.02, 36.27], [-6.56, 4.0, 35.61], [-8.47, 5.61, 34.88], [-5.97, 6.43, 34.25], [-7.89, 8.04, 33.45], [-6.54, 4.03, 32.92], [-8.43, 5.62, 31.98], [-5.92, 6.48, 31.43], [-7.75, 8.09, 30.69], [-6.44, 4.03, 30.21], [-7.9, 6.0, 29.26]], "relaxed_positions_A": [[-6.56, 2.94, 6.86], [-4.06, 5.03, 7.48], [-4.29, 2.54, 7.91], [-6.57, 4.47, 8.88], [-5.39, 6.69, 9.13], [-4.29, 3.95, 9.98], [-7.68, 6.21, 10.35], [-6.57, 3.36, 11.25], [-5.43, 5.64, 11.59], [-4.31, 2.8, 12.48], [-7.8, 5.08, 12.77], [-5.49, 7.07, 13.69], [-5.45, 4.5, 14.03], [-4.34, 1.66, 14.95], [-7.82, 3.94, 15.24], [-5.51, 5.93, 16.16], [-5.56, 3.38, 16.45], [-7.87, 5.38, 17.37], [-6.65, 7.64, 17.7], [-5.53, 4.8, 18.62], [-5.59, 2.25, 18.91], [-7.9, 4.24, 19.83], [-6.76, 6.52, 20.12], [-5.64, 3.68, 21.04], [-4.41, 5.94, 21.38], [-7.92, 3.1, 22.3], [-6.78, 5.38, 22.59], [-5.66, 2.54, 23.52], [-4.52, 4.82, 23.83], [-6.85, 6.75, 24.7], [-6.79, 4.17, 25.11], [-4.54, 6.3, 25.99], [-4.49, 3.69, 26.29], [-6.82, 5.6, 27.21], [-7.12, 3.09, 27.67], [-4.59, 5.17, 28.32], [-1.94, 2.94, 6.86], [0.57, 5.03, 7.48], [0.34, 2.54, 7.91], [-1.95, 4.47, 8.88], [-1.96, 1.86, 9.13], [0.33, 3.95, 9.98], [-3.06, 6.21, 10.35], [-1.95, 3.36, 11.25], [-2.0, 0.81, 11.59], [0.31, 2.8, 12.48], [-3.18, 5.08, 12.77], [-2.06, 2.24, 13.69], [-0.83, 4.5, 14.03], [0.29, 1.66, 14.95], [-3.2, 3.94, 15.24], [-2.08, 1.1, 16.16], [-0.94, 3.38, 16.45], [-3.25, 5.38, 17.37], [-3.22, 2.81, 17.7], [-0.91, 4.8, 18.62], [-0.96, 2.25, 18.91], [-3.27, 4.24, 19.83], [-3.33, 1.69, 20.12], [-1.02, 3.68, 21.04], [-0.99, 1.11, 21.38], [-3.3, 3.1, 22.3], [-2.16, 5.38, 22.59], [-1.05, 2.55, 23.53], [0.08, 4.84, 23.81], [-3.44, 1.97, 24.7], [-2.19, 4.2, 25.17], [-1.14, 1.51, 26.0], [0.1, 3.71, 26.25], [-2.17, 5.79, 27.24], [-2.27, 3.31, 27.86], [0.22, 5.08, 28.37], [-9.99, 7.77, 6.86], [-8.68, 5.03, 7.48], [-7.71, 7.37, 7.91], [-11.19, 4.47, 8.88], [-10.01, 6.69, 9.13], [-8.91, 3.95, 9.98], [-12.31, 6.21, 10.35], [-10.0, 8.19, 11.25], [-10.05, 5.64, 11.59], [-7.74, 7.63, 12.48], [-12.42, 5.08, 12.77], [-10.11, 7.07, 13.69], [-10.08, 4.5, 14.03], [-7.77, 6.49, 14.95], [-11.25, 8.77, 15.24], [-10.13, 5.93, 16.16], [-8.99, 8.21, 16.45], [-12.5, 5.38, 17.37], [-11.27, 7.64, 17.7], [-10.15, 4.8, 18.62], [-9.01, 7.08, 18.91], [-11.33, 9.07, 19.83], [-11.38, 6.52, 20.12], [-9.07, 8.51, 21.04], [-9.04, 5.94, 21.38], [-11.35, 7.93, 22.3], [-11.4, 5.38, 22.59], [-9.09, 7.36, 23.47], [-9.12, 4.82, 23.8], [-11.45, 6.79, 24.7], [-10.23, 9.06, 24.97], [-9.08, 6.18, 26.01], [-9.16, 3.66, 26.16], [-11.43, 5.69, 27.02], [-10.25, 8.0, 27.39], [-9.58, 4.64, 28.4], [-10.35, 7.41, 41.27], [0.4, 4.19, 40.48], [-10.97, 5.01, 40.11], [-0.22, 1.78, 39.38], [-10.38, 7.42, 38.53], [0.39, 4.2, 37.76], [-10.98, 5.0, 37.26], [-0.22, 1.78, 36.39], [-10.38, 7.42, 35.73], [0.38, 4.2, 35.01], [-11.0, 5.0, 34.29], [-0.23, 1.79, 33.53], [-10.38, 7.39, 32.9], [0.37, 4.13, 31.97], [-10.99, 4.92, 31.31], [-0.32, 1.67, 30.85], [-10.27, 7.26, 30.17], [0.34, 2.54, 28.57], [-1.51, 5.8, 41.27], [-4.62, 2.58, 40.48], [-2.12, 3.4, 40.11], [-4.04, 5.0, 39.38], [-1.53, 5.81, 38.53], [-4.64, 2.59, 37.76], [-2.13, 3.39, 37.26], [-4.04, 5.0, 36.39], [-1.53, 5.81, 35.73], [-4.64, 2.59, 35.01], [-2.12, 3.39, 34.33], [-4.01, 4.99, 33.56], [-1.54, 5.8, 32.83], [-4.62, 2.64, 31.99], [-2.13, 3.45, 30.78], [-4.09, 5.08, 30.86], [-1.7, 5.91, 30.03], [-4.74, 2.63, 28.82], [-6.53, 4.19, 41.27], [-8.45, 5.8, 40.48], [-5.95, 6.62, 40.11], [-7.87, 8.22, 39.38], [-6.55, 4.2, 38.53], [-8.46, 5.81, 37.76], [-5.95, 6.61, 37.26], [-7.87, 8.22, 36.39], [-6.55, 4.2, 35.73], [-8.46, 5.81, 35.01], [-5.96, 6.62, 34.34], [-7.87, 8.23, 33.57], [-6.53, 4.21, 32.94], [-8.42, 5.84, 32.07], [-5.93, 6.67, 31.51], [-7.76, 8.34, 30.73], [-6.45, 4.23, 30.21], [-7.92, 6.22, 29.34]], "largest_force_eV_per_A": 0.033}, "notes_on_the_results": {"warnings": ["Alone, the slab of RuAl₂ has states deep in its gap, as a face that isn't fully reconstructed does. Its bare levels, the dipole and the work may therefore be far from a real surface's, and so may the line-up where the crystals hardly bond.", "The Fermi level has reached r²SCAN's own valence band, whose carriers hold it back, so the barriers are less sure. The edges are read just behind the relaxed atoms.", "A negative barrier's size isn't reliable, since the edges were corrected after the charge had settled, and the k-mesh misses the band's extremum. It means that there is little or no barrier, and that the other is about the gap.", "The joined cell has rearranged, moving an atom of Ge in TiGe₂ by 1.8 Å, and another search could end elsewhere.", "The crystals have begun to react or mix, and the values include that. These atoms have lost at least half of their shortest bonds to their own crystal, and are bonded to the other: 1 Ge of TiGe₂ (from Ti to Ru)."]}, "run_times": ["structure search with the learned potential PET-MAD and D3 (162 atoms): 307 s on 16 vCPUs (AMD EPYC).", "r²SCAN+rVV10 potentials and edges of a bulk crystal in our DFT code (6 atoms): 6 s on 16 vCPUs (AMD EPYC).", "HSE06 band edges of a bulk crystal in our DFT code (6 atoms): 12 s on 16 vCPUs (Intel Xeon).", "r²SCAN+rVV10 relaxation of a slab in our DFT code, 3 runs (54 to 162 atoms): 85 to 766 s each on 16 vCPUs (AMD EPYC, Intel Xeon).", "r²SCAN+rVV10 single point of a slab in our DFT code (162 atoms): 262 s on 60 vCPUs (AMD EPYC).", "r²SCAN+rVV10 single point of a slab in our DFT code, 2 runs (54 to 108 atoms): 114 to 146 s each on 16 vCPUs (AMD EPYC, Intel Xeon)."]}